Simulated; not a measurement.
{"property": "wetting of a surface by a metal: the energies of its first pseudomorphic layers", "metal": "Ir", "substrate": "bare TiC(100)", "series": ["Whole layers on bare TiC(100), by the metal", "Whole layers of Ir, by the substrate"], "slab": "The slab was cut from the bulk crystal, with 4 atomic layers. The lowest 2 are held at the bulk's places. Its cell has 8 atoms. ", "method": "Plane-wave PAW DFT, with a dipole correction, a 16×16 k-mesh shifted off Γ and 0.15 eV of Gaussian smearing, from which the energies are extrapolated to none. r²SCAN+rVV10 (cutoff 570 eV) chose the structures. PBEsol (420 eV), rev-vdW-DF2 (420 eV) and RPBE (420 eV) relaxed those again wherever they give a value, with no wider search. All are on r²SCAN+rVV10's lattice. In the DFT code each final energy had a search for lower electronic states with collinear spins, which doesn't try every magnetic order. There is no spin–orbit, zero-point or thermal term, and no vibrations were calculated. The free atom is in each method's lowest state, which needn't be the real atom's.", "search": "Each layer has one atom in the face's smallest cell. It was relaxed from several symmetric places on each of the lowest stacks so far. Each method then relaxed the best again from a shifted start with no symmetry, while the other places may be saddles. The face's smallest cell allows nothing with a longer period, such as a slightly denser or looser layer, a dislocation, a ripple, or an alloy or antiferromagnetic order within a layer, any of which could lie lower. The clean face is unreconstructed too, which favours wetting where the real one reconstructs.", "definitions": "A layer's energy is the best stack's with it less the best without it, for each atom, over the unstrained bulk metal. If the first is negative, a whole layer is lower than large islands on this bare surface, so the metal wets it in equilibrium. If it's positive, this pseudomorphic layer alone doesn't wet.", "known_errors": "This method missed our own mark against measurements. In r²SCAN+rVV10 the first layer's sign gave the observed growth in 29 of 35 pairs, and wrongly said 'wets' in 1 and 'does not wet' in 5, while guessing that metals alone are wetted gets 29. Most of the latter misses are cobalt's. Real growth needn't be in equilibrium, and no nitride or carbide was among those pairs. On twelve of their own faces, metals' layers, which should be zero, were within 0.04 eV of it (about 1% of their cohesive energies). The smallest cell can hold a layer that isn't stable. ", "layers'_energies_over_the_bulk_metal_eV": {"layer 1": {"r²SCAN+rVV10": 1.03, "PBEsol": 0.98, "rev-vdW-DF2": 0.85, "RPBE": 0.81}, "layer 2": {"r²SCAN+rVV10": 0.35, "PBEsol": 0.3, "rev-vdW-DF2": 0.29, "RPBE": 0.25}, "layer 3": {"r²SCAN+rVV10": 0.48, "PBEsol": 0.48, "rev-vdW-DF2": 0.47, "RPBE": 0.43}}, "agreement_on_the_sign": {"layer 1": "all 4 methods agree", "layer 2": "all 4 methods agree", "layer 3": "all 4 methods agree"}, "first_layer's_change_of_the_surface_energy_J_per_m2": {"r²SCAN+rVV10": 1.77, "PBEsol": 1.68, "rev-vdW-DF2": 1.47, "RPBE": 1.4}, "first_layer's_binding_against_free_atoms_eV": {"r²SCAN+rVV10": 6.55, "PBEsol": 7.4, "rev-vdW-DF2": 6.85, "RPBE": 5.71}, "free_atom's_unpaired_electrons": {"r²SCAN+rVV10": 3.0, "PBEsol": 3.0, "rev-vdW-DF2": 3.0, "RPBE": 3.0}, "bulk_metal_cohesive_energy_eV": {"r²SCAN+rVV10": 7.58, "PBEsol": 8.38, "rev-vdW-DF2": 7.71, "RPBE": 6.53}, "in_r²SCAN+rVV10": {"surface_cell_ang": [[2.542, -1.695], [1.695, 2.542]], "bulk_metal": "fcc, with a = 3.834 Å", "principal_strains_of_the_layers_percent": {"against its own fcc (100)": [12.7, 12.7], "against bcc (100) at the same volume per atom": [0.4, 0.4]}, "clean_slab": {"work_function_eV": 4.52}, "with 1 layer": {"neighbours_beneath_from_the_first_layer_up": ["1 C at 1.90 Å, and straight above C at a depth of 1.90 Å"], "top_layer's_other_places_over_this_one_eV": {"2 C at 2.16 Å and 2 Ti at 2.46 Å": 0.97, "1 Ti at 2.31 Å, and straight above Ti at a depth of 2.31 Å": 2.46}, "bader_charges_from_the_first_layer_up_e": [-0.32], "Hirshfeld_moments_from_the_first_layer_up_muB": [0.0], "top_layer's_d_band_centre_within_-10_to_8_eV_of_the_Fermi_level_eV": -1.61, "work_function_eV": 4.02, "atoms_ang": ["Ti 0.000 0.000 2.000", "C 2.118 0.424 2.000", "C 0.000 0.000 4.160", "Ti 2.118 0.424 4.160", "Ti 0.000 0.000 6.307", "C 2.118 0.424 6.307", "Ti 2.118 0.424 8.442", "C 0.000 0.000 8.408", "Ir 0.000 0.000 10.310"]}, "with 2 layers": {"neighbours_beneath_from_the_first_layer_up": ["1 C at 1.99 Å, and straight above C at a depth of 1.99 Å", "4 Ir at 2.59 Å, and straight above Ti at a depth of 3.47 Å"], "bader_charges_from_the_first_layer_up_e": [-0.05, -0.08], "Hirshfeld_moments_from_the_first_layer_up_muB": [0.0, 0.0], "top_layer's_d_band_centre_within_-10_to_8_eV_of_the_Fermi_level_eV": -1.96, "work_function_eV": 5.87, "atoms_ang": ["Ti 0.000 0.000 2.000", "C 2.118 0.424 2.000", "C 0.000 0.000 4.160", "Ti 2.118 0.424 4.160", "Ti 0.000 0.000 6.293", "C 2.118 0.424 6.317", "Ti 2.118 0.424 8.406", "C 0.000 0.000 8.457", "Ir 0.000 0.000 10.450", "Ir 2.118 0.424 11.873"]}, "with 3 layers": {"neighbours_beneath_from_the_first_layer_up": ["1 C at 1.97 Å, and straight above C at a depth of 1.97 Å", "4 Ir at 2.67 Å, and straight above Ti at a depth of 3.56 Å", "4 Ir at 2.56 Å and 1 Ir at 2.95 Å, and straight above Ir at a depth of 2.95 Å"], "bader_charges_from_the_first_layer_up_e": [-0.16, 0.06, -0.08], "Hirshfeld_moments_from_the_first_layer_up_muB": [0.22, 0.06, 0.01], "top_layer's_d_band_centre_within_-10_to_8_eV_of_the_Fermi_level_eV": -2.0, "work_function_eV": 5.28, "atoms_ang": ["Ti 0.000 0.000 2.000", "C 2.118 0.424 2.000", "C 0.000 0.000 4.160", "Ti 2.118 0.424 4.160", "Ti 0.000 0.000 6.301", "C 2.118 0.424 6.316", "Ti 2.118 0.424 8.414", "C 0.000 0.000 8.432", "Ir 0.000 0.000 10.402", "Ir 2.118 0.424 11.972", "Ir 4.237 0.847 13.352"]}}, "run_times": ["r²SCAN+rVV10 relaxation of a clean slab (8 atoms): 42 s on 16 vCPUs (AMD EPYC).", "r²SCAN+rVV10 relaxation of whole layers, with the search for lower states, in the DFT code, 9 runs (9 to 11 atoms): 86 to 713 s each on 8 vCPUs (AMD EPYC).", "r²SCAN+rVV10 relaxation of whole layers from a shifted start, with no symmetry, in the DFT code, 7 runs (9 to 11 atoms): 53 to 393 s each on 8 vCPUs (AMD EPYC).", "PBEsol relaxation of a clean slab (8 atoms): 7 s on 16 vCPUs (AMD EPYC).", "PBEsol relaxation of whole layers, with the search for lower states, in the DFT code, 3 runs (9 to 11 atoms): 28 to 49 s each on 8 vCPUs (AMD EPYC).", "PBEsol relaxation of whole layers from a shifted start, with no symmetry, in the DFT code, 3 runs (9 to 11 atoms): 28 to 31 s each on 8 vCPUs (AMD EPYC).", "rev-vdW-DF2 relaxation of a clean slab (8 atoms): 9 s on 16 vCPUs (AMD EPYC).", "rev-vdW-DF2 relaxation of whole layers, with the search for lower states, in the DFT code, 3 runs (9 to 11 atoms): 37 to 55 s each on 8 vCPUs (AMD EPYC).", "rev-vdW-DF2 relaxation of whole layers from a shifted start, with no symmetry, in the DFT code, 3 runs (9 to 11 atoms): 29 to 34 s each on 8 vCPUs (AMD EPYC).", "RPBE relaxation of a clean slab (8 atoms): 9 s on 16 vCPUs (AMD EPYC).", "RPBE relaxation of whole layers, with the search for lower states, in the DFT code, 3 runs (9 to 11 atoms): 33 to 66 s each on 8 vCPUs (AMD EPYC).", "RPBE relaxation of whole layers from a shifted start, with no symmetry, in the DFT code, 3 runs (9 to 11 atoms): 25 to 36 s each on 8 vCPUs (AMD EPYC).", "r²SCAN+rVV10 single point of a clean slab, with the search for lower states, in the DFT code (8 atoms): 55 s on 16 vCPUs (AMD EPYC).", "r²SCAN+rVV10 states of a free atom in the DFT code (1 atoms): 242 s on 8 vCPUs (AMD EPYC).", "r²SCAN+rVV10 relaxation of a bulk metal in the DFT code (1 atoms): 12 s on 8 vCPUs (AMD EPYC).", "PBEsol single point of a clean slab, with the search for lower states, in the DFT code (8 atoms): 27 s on 16 vCPUs (AMD EPYC).", "PBEsol states of a free atom in the DFT code (1 atoms): 30 s on 8 vCPUs (AMD EPYC).", "PBEsol relaxation of a bulk metal in the DFT code (1 atoms): 8 s on 8 vCPUs (AMD EPYC).", "rev-vdW-DF2 single point of a clean slab, with the search for lower states, in the DFT code (8 atoms): 26 s on 16 vCPUs (AMD EPYC).", "rev-vdW-DF2 states of a free atom in the DFT code (1 atoms): 164 s on 8 vCPUs (AMD EPYC).", "rev-vdW-DF2 relaxation of a bulk metal in the DFT code (1 atoms): 7 s on 8 vCPUs (AMD EPYC).", "RPBE single point of a clean slab, with the search for lower states, in the DFT code (8 atoms): 24 s on 16 vCPUs (AMD EPYC).", "RPBE states of a free atom in the DFT code (1 atoms): 49 s on 8 vCPUs (AMD EPYC).", "RPBE relaxation of a bulk metal in the DFT code (1 atoms): 9 s on 8 vCPUs (AMD EPYC)."]}